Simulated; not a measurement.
{"material": "P4₂/nmc HfO₂(001) on I-42m Cu₂CdSiTe₄(110)", "family": "junctions of semiconductors and insulators", "design": {"substrate": "Cu2CdSiTe4", "film": "HfO2 P4_2/nmc", "fit": 1}, "method": "One abrupt interface between two stoichiometric slabs in vacuum, at 0 K, with the film strained to the substrate. Indices are on the axes of each space group's standard setting. Each crystal was relaxed beforehand in r²SCAN+rVV10 in VASP. The learned potential PET-MAD ranked its faces and endings, and with D3 chose the arrangement, and but for magnetic metals and some other magnets set the film's thinning and inner displacements and each slab's far face, which DFT holds as they are. r²SCAN+rVV10 in our DFT code (PAW, 480 eV, dipole correction) relaxed up to 6 Å on each side of the interface, and the same atoms of each slab alone, for up to three pairs of endings. The values are those of the pair with the highest work of separation less the cost of its two cuts, which is the potential's less what the bare slabs gain in DFT. Band edges are those of the unstrained bulk crystals in HSE06, plus any spin–orbit shift from r²SCAN in VASP, lined up by the atoms' potentials in each slab's middle, and followed to the interface along any field there.", "check_against_measurements": {"summary": "The valence offsets were compared with published measurements on 103 pairs, whatever face was measured, and the conduction offsets on 40, many of them derived from measured gaps. They were 0.91 and 0.93 eV off (root mean square). Half of the valence offsets were within 0.38 eV, but 19 missed by over 1 eV, and the worst by 3.9 eV. Sorted afterwards, those with a face that is said to be made neutral by a partly filled plane, or with a warning of a field, did no better than predicting no change, and those with a gap of over 6 eV were about 1.2 eV off. The work and the dipole are unchecked. About a fifth of the library was added after this comparison: most of its magnets, ordered alloys and semimetals, every crystal of over 24 atoms, and those with Pr, Nd or a noble gas.", "properties": {"valence offset": {"bar": "missed, with a mean error in a change of 0.92 eV, against a bar of 0.35 and 1.76 for predicting no change", "least_change_taken_as_resolved": "0.95 eV"}, "conduction offset": {"bar": "missed, with a mean error in a change of 0.70 eV, against a bar of 0.35 and 1.42 for predicting no change", "least_change_taken_as_resolved": "0.95 eV"}}}, "known_limit": "Our DFT code often warns that a k-mesh, which is shifted off Γ, lacks the crystal's symmetry. For 107 bulk crystals with that warning, the HSE06 gaps were within 0.1 eV of VASP's. Its effect on the slabs is untested.", "warnings": ["Nothing tests how far the two crystals would react in time, or whether this interface could be grown. Other faces, endings or oxygen contents can give very different values."], "caution": "Some of these results are doubtful; see the notes after them.", "substrate": {"formula": "Cu2CdSiTe4", "space_group": "I-42m", "lattice_lengths_A": [6.119, 6.119, 11.788], "face": "(110)", "cells_in_the_ending": 1, "outer_planes_before_relaxing": "CuTe, CdSiTe₂ at 2.2 Å (the cut goes through a plane of Cu₂Te₂, and leaves it partly filled, with CuTe)", "on_the_relaxed_bare_face": "each element's outermost atom lies at a depth of 0.0 Å for Te, 0.8 Å for Cu, 2.1 Å for Si and 2.8 Å for Cd", "hse06_gap_eV": 1.14, "r2scan_rvv10_gap_without_spin_orbit_coupling_eV": 0.75, "spin_orbit_coupling_included": true, "bare_ionisation_energy_eV": 5.28, "bare_electron_affinity_eV": 4.14}, "film": {"formula": "HfO2", "space_group": "P4_2/nmc", "lattice_lengths_A": [3.564, 3.564, 5.152], "face": "(001)", "cells_in_the_ending": 1, "outer_planes_before_relaxing": "O, Hf at 1.0 Å, O at 2.1 Å, O at 2.6 Å", "on_the_relaxed_bare_face": "each element's outermost atom lies at a depth of 0.0 Å for O and 1.0 Å for Hf", "note": "The lattice lengths are the unstrained crystal's, and the bare levels the strained film's.", "hse06_gap_eV": 6.3, "r2scan_rvv10_gap_without_spin_orbit_coupling_eV": 5.16, "spin_orbit_coupling_included": true, "bare_ionisation_energy_eV": 8.89, "bare_electron_affinity_eV": 2.58}, "fit": "8 cells of HfO₂(001) on 2 of Cu₂CdSiTe₄(110), with [010] along [1-11], in 102.0 Å² and 264 atoms; the film is strained by +3.7% and −3.2% in the plane and +0.3% along its normal", "values": {"valence_offset_eV": -3.52, "conduction_offset_eV": 1.65, "work_of_separation_J_per_m2": 0.39, "shortest_distance_across_A": 1.91, "interface_dipole_eV": 0.09, "alignment": "straddling (type I), with the lower conduction edge in Cu₂CdSiTe₄ and the higher valence edge in Cu₂CdSiTe₄"}, "standard_errors": {}, "definitions": {"valence_offset_eV": "The film's valence edge less the substrate's.", "conduction_offset_eV": "The film's conduction edge less the substrate's.", "work_of_separation_J_per_m2": "The energy to part the interface into two relaxed slabs, with the film still strained.", "shortest_distance_across_A": "The shortest distance between an atom of the substrate and one of the film.", "interface_dipole_eV": "How far joining raises the film's levels against the substrate's, from where a common vacuum level puts them."}, "search": ["the learned potential PET-MAD, with D3's dispersion, relaxed 32 placings, and has a work of separation of 0.43 J/m² for this one", "Cu₂CdSiTe₄ ends, before relaxing and in one cell of its face, in CuTe, CdSiTe₂ at 2.2 Å (the cut goes through a plane of Cu₂Te₂, and leaves it partly filled, with CuTe)", "HfO₂ ends, before relaxing and in one cell of its face, in O, Hf at 1.0 Å, O at 2.1 Å, O at 2.6 Å"], "other_endings": [], "bonding": "shortest distance across 1.91 Å (O–Cu, the film's atom first); contacts within 1.17 times their covalent radii and 0.7 Å of both atoms' shortest: O–Cu 2.0 per nm² at 1.91–1.97 Å, Hf–Te 2.0 per nm² at 3.10–3.12 Å", "structure": {"cell_A": [[7.312, 0.0, 0.0], [2.931, 13.952, 0.0], [0.0, 0.0, 60.48]], "symbols": "Cu Te Cd Si Te Te Te Cu Cu Te Cd Si Te Te Te Cu Cu Te Cd Si Te Te Te Cu Cu Te Cd Si Te Te Te Cu Cu Te Cd Si Te Te Te Cu Cu Te Cd Si Te Te Te Cu Cu Te Cd Si Te Te Te Cu Cu Te Cd Si Te Te Te Cu Cu Te Cd Si Te Te Te Cu Cu Te Cd Si Te Te Te Cu Cu Te Cd Si Te Te Te Cu Cu Te Cd Si Te Te Te Cu O Hf O O Hf O O Hf O O Hf O O Hf O O Hf O O Hf O O Hf O O Hf O O Hf O O Hf O O Hf O O Hf O O Hf O O Hf O O Hf O O Hf O O Hf O O Hf O O Hf O O Hf O O Hf O O Hf O O Hf O O Hf O O Hf O O Hf O O Hf O O Hf O O Hf O O Hf O O Hf O O Hf O O Hf O O Hf O O Hf O O Hf O O Hf O O Hf O O Hf O O Hf O O Hf O O Hf O O Hf O O Hf O O Hf O O Hf O O Hf O O Hf O O Hf O O Hf O O Hf O O Hf O O Hf O O Hf O O Hf O", "substrate_atoms": 96, "positions_from_the_learned_potential_A": [[4.3, 0.52, 8.56], [6.52, 0.99, 7.75], [3.1, 3.41, 10.56], [7.3, 0.01, 9.86], [2.47, 0.71, 10.14], [5.47, 4.47, 9.69], [6.12, 0.95, 11.95], [6.07, 3.55, 12.02], [6.71, 13.93, 12.23], [1.24, 4.43, 12.37], [7.31, 0.0, 14.32], [2.56, 3.49, 14.32], [5.02, 4.15, 14.32], [2.67, 0.94, 14.32], [1.28, 4.43, 16.31], [3.66, 0.0, 16.49], [6.22, 3.49, 16.49], [6.03, 0.94, 16.66], [2.56, 3.49, 18.65], [7.31, 0.0, 18.65], [2.46, 0.66, 18.65], [5.23, 4.43, 18.65], [6.03, 0.94, 20.64], [6.22, 3.49, 20.82], [3.66, 0.0, 20.82], [1.28, 4.43, 20.99], [7.31, 0.0, 22.98], [2.56, 3.49, 22.98], [5.02, 4.15, 22.98], [2.67, 0.94, 22.98], [1.28, 4.43, 24.97], [3.66, 0.0, 25.14], [6.22, 3.49, 25.14], [6.03, 0.94, 25.32], [2.56, 3.49, 27.31], [7.31, 0.0, 27.31], [2.46, 0.66, 27.31], [5.23, 4.43, 27.31], [6.0, 0.97, 29.26], [6.41, 3.51, 29.42], [3.48, 0.11, 29.65], [1.47, 4.47, 29.63], [3.41, 13.91, 31.16], [2.77, 3.51, 31.66], [5.33, 4.04, 31.69], [2.88, 1.01, 32.01], [1.78, 5.03, 33.33], [7.0, 3.49, 33.48], [2.11, 7.5, 8.56], [4.33, 7.97, 7.75], [8.22, 10.38, 10.56], [5.11, 6.98, 9.86], [7.59, 7.69, 10.14], [3.28, 11.44, 9.69], [3.93, 7.93, 11.95], [3.88, 10.53, 12.02], [1.59, 6.96, 12.23], [6.37, 11.4, 12.37], [5.12, 6.98, 14.32], [7.68, 10.46, 14.32], [2.83, 11.12, 14.32], [7.79, 7.92, 14.32], [6.4, 11.41, 16.31], [8.78, 6.98, 16.49], [4.03, 10.46, 16.49], [3.84, 7.92, 16.66], [7.68, 10.46, 18.65], [5.12, 6.98, 18.65], [7.58, 7.64, 18.65], [3.04, 11.41, 18.65], [3.84, 7.92, 20.64], [4.03, 10.46, 20.82], [8.78, 6.98, 20.82], [6.4, 11.41, 20.99], [5.12, 6.98, 22.98], [7.68, 10.46, 22.98], [2.83, 11.12, 22.98], [7.79, 7.92, 22.98], [6.4, 11.41, 24.97], [8.78, 6.98, 25.14], [4.03, 10.46, 25.14], [3.84, 7.92, 25.32], [7.68, 10.46, 27.31], [5.12, 6.98, 27.31], [7.58, 7.64, 27.31], [3.04, 11.41, 27.31], [3.83, 7.89, 29.32], [3.98, 10.45, 29.49], [8.63, 7.07, 29.63], [6.32, 11.47, 29.5], [5.62, 6.76, 31.17], [7.45, 10.52, 31.55], [2.63, 11.22, 31.54], [7.93, 8.06, 31.91], [6.1, 11.75, 33.21], [3.98, 10.38, 33.39], [2.59, 1.08, 52.73], [4.41, 1.08, 51.84], [7.43, 13.29, 50.88], [2.57, 1.09, 50.12], [5.56, 13.29, 49.13], [7.39, 13.3, 48.17], [2.54, 1.09, 47.53], [4.37, 1.09, 46.56], [7.39, 13.3, 45.5], [2.54, 1.09, 45.0], [5.56, 13.29, 43.94], [7.39, 13.29, 42.93], [2.54, 1.09, 42.39], [4.37, 1.09, 41.39], [6.97, 13.29, 40.39], [2.13, 1.08, 39.64], [5.56, 13.29, 38.71], [7.34, 13.26, 37.77], [2.5, 1.07, 36.97], [4.38, 1.17, 36.19], [7.61, 13.45, 35.19], [6.24, 1.08, 52.73], [0.76, 1.08, 51.84], [3.78, 13.29, 50.88], [6.23, 1.09, 50.12], [9.21, 13.29, 49.13], [3.73, 13.3, 48.17], [6.19, 1.09, 47.53], [0.71, 1.09, 46.56], [3.73, 13.3, 45.5], [6.19, 1.09, 45.0], [9.22, 13.29, 43.94], [3.73, 13.29, 42.93], [6.19, 1.09, 42.39], [0.71, 1.09, 41.39], [3.32, 13.29, 40.39], [5.8, 1.08, 39.7], [9.19, 13.3, 38.72], [3.69, 13.24, 37.75], [6.19, 1.06, 37.14], [0.66, 1.0, 36.17], [3.68, 13.25, 35.13], [6.06, 4.57, 52.73], [7.89, 4.57, 51.84], [0.67, 2.83, 50.88], [6.05, 4.57, 50.12], [6.1, 2.83, 49.13], [0.62, 2.83, 48.17], [6.01, 4.58, 47.53], [7.84, 4.58, 46.56], [0.62, 2.83, 45.5], [6.01, 4.57, 45.0], [6.1, 2.83, 43.94], [0.62, 2.83, 42.93], [6.01, 4.57, 42.39], [7.84, 4.58, 41.39], [7.53, 2.82, 40.38], [5.61, 4.55, 39.67], [6.12, 2.82, 38.71], [7.9, 2.86, 37.74], [5.96, 4.56, 37.0], [7.81, 4.59, 36.15], [7.6, 2.7, 35.16], [2.4, 4.57, 52.73], [4.23, 4.57, 51.84], [4.32, 2.83, 50.88], [2.39, 4.57, 50.12], [2.45, 2.83, 49.13], [4.28, 2.83, 48.17], [2.36, 4.58, 47.53], [4.18, 4.58, 46.56], [4.27, 2.83, 45.5], [2.36, 4.57, 45.0], [2.45, 2.83, 43.94], [4.28, 2.83, 42.93], [2.36, 4.57, 42.39], [4.18, 4.58, 41.39], [3.85, 2.82, 40.4], [1.97, 4.56, 39.68], [2.44, 2.84, 38.71], [4.24, 2.79, 37.77], [2.35, 4.55, 37.0], [4.15, 4.59, 36.08], [4.31, 2.84, 35.12], [5.88, 8.06, 52.73], [7.71, 8.06, 51.84], [7.8, 6.31, 50.88], [5.86, 8.06, 50.12], [5.92, 6.32, 49.13], [7.75, 6.32, 48.17], [5.83, 8.06, 47.53], [7.66, 8.06, 46.56], [7.75, 6.32, 45.5], [5.83, 8.06, 45.0], [5.92, 6.32, 43.94], [7.75, 6.32, 42.93], [5.83, 8.06, 42.39], [7.66, 8.06, 41.39], [7.34, 6.31, 40.4], [5.43, 8.04, 39.68], [5.92, 6.3, 38.72], [7.72, 6.22, 37.8], [5.81, 8.07, 37.07], [7.66, 8.13, 36.22], [7.62, 6.39, 35.24], [2.22, 8.06, 52.73], [4.05, 8.06, 51.84], [4.14, 6.31, 50.88], [2.21, 8.06, 50.12], [2.26, 6.32, 49.13], [4.1, 6.32, 48.17], [2.17, 8.06, 47.53], [4.0, 8.06, 46.56], [4.09, 6.32, 45.5], [2.18, 8.06, 45.0], [2.27, 6.32, 43.94], [4.09, 6.32, 42.93], [2.17, 8.06, 42.39], [4.0, 8.06, 41.39], [3.69, 6.31, 40.39], [1.78, 8.06, 39.69], [2.26, 6.32, 38.73], [4.06, 6.31, 37.75], [2.17, 8.0, 37.08], [4.0, 7.99, 36.21], [4.2, 6.36, 35.12], [5.7, 11.55, 52.73], [7.52, 11.55, 51.84], [7.61, 9.8, 50.88], [5.68, 11.55, 50.12], [5.74, 9.8, 49.13], [7.57, 9.81, 48.17], [5.65, 11.55, 47.53], [7.48, 11.55, 46.56], [7.57, 9.81, 45.5], [5.65, 11.55, 45.0], [5.74, 9.81, 43.94], [7.57, 9.81, 42.93], [5.65, 11.55, 42.39], [7.48, 11.55, 41.39], [7.14, 9.8, 40.4], [5.25, 11.54, 39.66], [5.74, 9.8, 38.72], [7.54, 9.75, 37.8], [5.66, 11.53, 36.97], [7.46, 11.62, 36.04], [7.73, 9.79, 35.18], [9.35, 11.55, 52.73], [3.87, 11.55, 51.84], [3.96, 9.8, 50.88], [9.34, 11.55, 50.12], [2.08, 9.8, 49.13], [3.91, 9.81, 48.17], [9.31, 11.55, 47.53], [3.82, 11.55, 46.56], [3.91, 9.81, 45.5], [9.31, 11.55, 45.0], [2.09, 9.81, 43.94], [3.91, 9.81, 42.93], [9.31, 11.55, 42.39], [3.82, 11.55, 41.39], [3.51, 9.8, 40.38], [8.9, 11.54, 39.68], [2.08, 9.81, 38.72], [3.87, 9.83, 37.75], [9.26, 11.54, 37.01], [3.79, 11.54, 36.18], [3.82, 9.72, 35.16]], "relaxed_positions_A": [[4.3, 0.52, 8.56], [6.52, 0.99, 7.75], [3.1, 3.41, 10.56], [7.3, 0.01, 9.86], [2.47, 0.71, 10.14], [5.47, 4.47, 9.69], [6.12, 0.95, 11.95], [6.07, 3.55, 12.02], [6.71, 13.93, 12.23], [1.24, 4.43, 12.37], [7.31, 0.0, 14.32], [2.56, 3.49, 14.32], [5.02, 4.15, 14.32], [2.67, 0.94, 14.32], [1.28, 4.43, 16.31], [3.66, 0.0, 16.49], [6.22, 3.49, 16.49], [6.03, 0.94, 16.66], [2.56, 3.49, 18.65], [7.31, 0.0, 18.65], [2.46, 0.66, 18.65], [5.23, 4.43, 18.65], [6.03, 0.94, 20.64], [6.22, 3.49, 20.82], [3.66, 0.0, 20.82], [1.28, 4.43, 20.99], [7.31, 0.0, 22.98], [2.56, 3.49, 22.98], [5.02, 4.15, 22.98], [2.67, 0.94, 22.98], [1.28, 4.43, 24.97], [3.66, 0.0, 25.14], [6.22, 3.49, 25.14], [6.03, 0.94, 25.32], [2.56, 3.49, 27.31], [7.31, 0.0, 27.31], [2.46, 0.66, 27.31], [5.23, 4.43, 27.31], [6.0, 0.96, 29.27], [6.38, 3.51, 29.42], [3.53, 0.07, 29.61], [1.45, 4.46, 29.63], [3.38, 13.92, 31.18], [2.8, 3.51, 31.6], [5.36, 4.07, 31.7], [2.88, 1.0, 31.96], [1.84, 4.97, 33.34], [7.03, 3.51, 33.46], [2.11, 7.5, 8.56], [4.33, 7.97, 7.75], [8.22, 10.38, 10.56], [5.11, 6.98, 9.86], [7.59, 7.69, 10.14], [3.28, 11.44, 9.69], [3.93, 7.93, 11.95], [3.88, 10.53, 12.02], [1.59, 6.96, 12.23], [6.37, 11.4, 12.37], [5.12, 6.98, 14.32], [7.68, 10.46, 14.32], [2.83, 11.12, 14.32], [7.79, 7.92, 14.32], [6.4, 11.41, 16.31], [8.78, 6.98, 16.49], [4.03, 10.46, 16.49], [3.84, 7.92, 16.66], [7.68, 10.46, 18.65], [5.12, 6.98, 18.65], [7.58, 7.64, 18.65], [3.04, 11.41, 18.65], [3.84, 7.92, 20.64], [4.03, 10.46, 20.82], [8.78, 6.98, 20.82], [6.4, 11.41, 20.99], [5.12, 6.98, 22.98], [7.68, 10.46, 22.98], [2.83, 11.12, 22.98], [7.79, 7.92, 22.98], [6.4, 11.41, 24.97], [8.78, 6.98, 25.14], [4.03, 10.46, 25.14], [3.84, 7.92, 25.32], [7.68, 10.46, 27.31], [5.12, 6.98, 27.31], [7.58, 7.64, 27.31], [3.04, 11.41, 27.31], [3.81, 7.9, 29.32], [3.94, 10.46, 29.5], [8.64, 7.06, 29.6], [6.3, 11.44, 29.53], [5.6, 6.78, 31.15], [7.45, 10.51, 31.56], [2.61, 11.24, 31.55], [7.93, 8.04, 31.89], [6.07, 11.7, 33.25], [3.93, 10.38, 33.4], [2.58, 1.08, 52.72], [4.4, 1.08, 51.83], [7.42, 13.28, 50.87], [2.56, 1.08, 50.11], [5.55, 13.29, 49.12], [7.38, 13.29, 48.16], [2.53, 1.08, 47.52], [4.36, 1.08, 46.54], [7.38, 13.29, 45.49], [2.53, 1.08, 44.99], [5.55, 13.29, 43.93], [7.38, 13.29, 42.92], [2.53, 1.08, 42.38], [4.36, 1.08, 41.38], [6.94, 13.28, 40.4], [2.1, 1.07, 39.64], [5.54, 13.28, 38.7], [7.32, 13.27, 37.79], [2.49, 1.06, 36.97], [4.38, 1.14, 36.19], [7.68, 13.42, 35.22], [6.23, 1.08, 52.72], [0.75, 1.08, 51.83], [3.77, 13.28, 50.87], [6.22, 1.08, 50.11], [9.2, 13.29, 49.12], [3.72, 13.29, 48.16], [6.18, 1.08, 47.52], [0.7, 1.08, 46.54], [3.72, 13.29, 45.49], [6.18, 1.08, 44.99], [9.21, 13.29, 43.93], [3.72, 13.29, 42.92], [6.18, 1.08, 42.38], [0.7, 1.08, 41.38], [3.3, 13.28, 40.39], [5.78, 1.07, 39.71], [9.18, 13.29, 38.7], [3.68, 13.23, 37.76], [6.19, 1.06, 37.16], [0.64, 0.98, 36.16], [3.67, 13.24, 35.14], [6.05, 4.57, 52.72], [7.88, 4.56, 51.83], [0.66, 2.82, 50.87], [6.04, 4.57, 50.11], [6.09, 2.82, 49.12], [0.61, 2.82, 48.16], [6.0, 4.57, 47.52], [7.83, 4.57, 46.54], [0.61, 2.82, 45.49], [6.0, 4.57, 44.99], [6.09, 2.82, 43.93], [0.61, 2.82, 42.92], [6.0, 4.57, 42.38], [7.83, 4.57, 41.38], [7.51, 2.82, 40.38], [5.59, 4.54, 39.67], [6.1, 2.81, 38.69], [7.89, 2.86, 37.75], [5.95, 4.55, 37.0], [7.8, 4.56, 36.13], [7.57, 2.67, 35.16], [2.39, 4.57, 52.72], [4.22, 4.56, 51.83], [4.31, 2.82, 50.87], [2.38, 4.57, 50.11], [2.44, 2.82, 49.12], [4.27, 2.82, 48.16], [2.35, 4.57, 47.52], [4.17, 4.57, 46.54], [4.26, 2.82, 45.49], [2.35, 4.57, 44.99], [2.44, 2.82, 43.93], [4.27, 2.82, 42.92], [2.35, 4.57, 42.38], [4.17, 4.57, 41.38], [3.82, 2.81, 40.4], [1.95, 4.56, 39.68], [2.42, 2.84, 38.69], [4.23, 2.78, 37.78], [2.34, 4.54, 37.01], [4.13, 4.57, 36.06], [4.33, 2.81, 35.13], [5.87, 8.05, 52.72], [7.7, 8.05, 51.83], [7.79, 6.31, 50.87], [5.85, 8.06, 50.11], [5.91, 6.31, 49.12], [7.74, 6.31, 48.16], [5.82, 8.06, 47.52], [7.65, 8.06, 46.54], [7.74, 6.31, 45.49], [5.82, 8.06, 44.99], [5.91, 6.31, 43.93], [7.74, 6.31, 42.92], [5.82, 8.06, 42.38], [7.65, 8.06, 41.38], [7.3, 6.3, 40.4], [5.41, 8.04, 39.68], [5.9, 6.29, 38.7], [7.7, 6.21, 37.81], [5.81, 8.07, 37.08], [7.65, 8.1, 36.21], [7.58, 6.36, 35.26], [2.21, 8.05, 52.72], [4.04, 8.05, 51.83], [4.13, 6.31, 50.87], [2.2, 8.06, 50.11], [2.25, 6.31, 49.12], [4.09, 6.31, 48.16], [2.16, 8.06, 47.52], [3.99, 8.06, 46.54], [4.08, 6.31, 45.49], [2.17, 8.06, 44.99], [2.26, 6.31, 43.93], [4.08, 6.31, 42.92], [2.16, 8.06, 42.38], [3.99, 8.06, 41.38], [3.67, 6.3, 40.39], [1.76, 8.05, 39.69], [2.24, 6.32, 38.71], [4.04, 6.3, 37.76], [2.16, 7.99, 37.09], [3.99, 7.97, 36.21], [4.21, 6.35, 35.14], [5.69, 11.54, 52.72], [7.51, 11.54, 51.83], [7.6, 9.8, 50.87], [5.67, 11.54, 50.11], [5.73, 9.8, 49.12], [7.56, 9.8, 48.16], [5.64, 11.54, 47.52], [7.47, 11.55, 46.54], [7.56, 9.8, 45.49], [5.64, 11.54, 44.99], [5.73, 9.8, 43.93], [7.56, 9.8, 42.92], [5.64, 11.54, 42.38], [7.47, 11.55, 41.38], [7.12, 9.79, 40.41], [5.23, 11.53, 39.66], [5.73, 9.79, 38.7], [7.53, 9.75, 37.8], [5.65, 11.52, 36.97], [7.45, 11.59, 36.02], [7.75, 9.76, 35.2], [9.34, 11.54, 52.72], [3.86, 11.54, 51.83], [3.95, 9.8, 50.87], [9.33, 11.54, 50.11], [2.07, 9.8, 49.12], [3.9, 9.8, 48.16], [9.3, 11.54, 47.52], [3.81, 11.55, 46.54], [3.9, 9.8, 45.49], [9.3, 11.54, 44.99], [2.08, 9.8, 43.93], [3.9, 9.8, 42.92], [9.3, 11.54, 42.38], [3.81, 11.55, 41.38], [3.48, 9.79, 40.39], [8.88, 11.53, 39.68], [2.07, 9.81, 38.7], [3.87, 9.82, 37.77], [9.26, 11.52, 37.01], [3.79, 11.51, 36.15], [3.8, 9.69, 35.17]], "largest_force_eV_per_A": 0.036}, "notes_on_the_results": {"warnings": ["Cu₂CdSiTe₄'s bare levels, and so the dipole, are those of its partly filled plane, and may be far from a real surface's. So may the line-up, where the crystals hardly bond."]}, "run_times": ["structure search with the learned potential PET-MAD and D3 (264 atoms): 632 s on 16 vCPUs (Intel Xeon).", "r²SCAN+rVV10 potentials and edges of a bulk crystal in our DFT code, 2 runs (6 to 8 atoms): 4 to 8 s each on 16 vCPUs (AMD EPYC).", "HSE06 band edges of a bulk crystal in our DFT code, 2 runs (6 to 8 atoms): 7 to 15 s each on 16 vCPUs (AMD EPYC).", "r²SCAN+rVV10 relaxation of a slab in our DFT code, 4 runs (96 to 264 atoms): 209 to 3,891 s each on 16 vCPUs (Intel Xeon).", "r²SCAN+rVV10 single point of a slab in our DFT code (264 atoms): 443 s on 60 vCPUs (Intel Xeon).", "r²SCAN+rVV10 single point of a slab in our DFT code, 2 runs (96 to 168 atoms): 128 to 199 s each on 16 vCPUs (Intel Xeon)."]}